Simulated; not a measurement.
{"series": "Adsorption of compounds of Ta on Si₀.₅Ge₀.₅(100)-(2×1), with one H on each dimer atom", "what_changes": "the ligands", "about": "These values are gathered from the members' own records, and the series may have further members that aren't given here. A pair of members is compared in the methods that have both. The methods disagree on it if two put it in opposite orders, each by more than any stated margin, and it's otherwise too close to tell if one is within that margin. Signs are counted likewise. A percentage is null where the mean size is within the margin. Agreement between methods doesn't show that they're right.", "quantities": [{"quantity": "adsorption energy, in eV", "methods_and_checks": ["Plane-wave PAW DFT, with one adsorbate in a periodic slab's cell. A learned potential proposed the poses, r²SCAN+rVV10 relaxed the best, and the other functionals took its lowest structure, which they relaxed again on metals and left as it was elsewhere, so another form may be lower in them. Each value is for the lowest structure found in which the adsorbate stays whole, counted from the clean slab and the free adsorbate, and is negative for binding. A member that reacted in every start, or in effect in its lowest structure, is missing. Reactions weren't searched for and no barrier was calculated, so a member with no remark on a lower product may be only metastable too. Members can also differ in their cell, as each one's coverage shows, and unlike surfaces in their slab's thickness and in how fully they're ended."], "members": [{"member": "TaF5", "note": "0.8 per nm²; Ta bonded to the surface's H at 2.10 Å; counted from the monomer, though its vapour can be largely dimers; its class is unchecked against measurements", "r²SCAN+rVV10": -0.63, "rev-vdW-DF2": -0.51, "RPBE-D3": -0.46, "HSE06-D3": -0.67, "ωB97M-V": -0.64}, {"member": "TaCl5", "note": "0.8 per nm²; Ta bonded to the surface's H at 1.99 Å; its class is unchecked against measurements", "r²SCAN+rVV10": -0.81, "rev-vdW-DF2": -0.76, "RPBE-D3": -0.79, "HSE06-D3": -1.06, "ωB97M-V": -0.89}, {"member": "Ta(NtBu)(NEt2)3", "note": "0.4 per nm²; no bond to the surface; its class is unchecked against measurements. ", "r²SCAN+rVV10": -0.8, "HSE06-D3": -1.02, "ωB97M-V": -1.0}]}]}